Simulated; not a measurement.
{"series": "Thermal ALD from RuF5 and Al(N(CH3)2)3 and then H2", "what_changes": "the film or its face", "about": "These values are gathered from the members' own records, and the series may have further members that aren't given here. A pair of members is compared in the methods that have both. The methods disagree on it if two put it in opposite orders, each by more than any stated margin, and it's otherwise too close to tell if one is within that margin. Signs are counted likewise. A percentage is null where the mean size is within the margin. Agreement between methods doesn't show that they're right.", "quantities": [{"quantity": "the width of the film's window of self-limited growth up to 400 °C, in K (25 for each temperature in it)", "methods_and_checks": ["Our own mean-field simulations of thermal ALD on one face of the film, every 25 °C from 50 to 650 °C, with rate constants from plane-wave DFT: rev-vdW-DF2's structures and vibrations, and each functional's single points. Doses are 10 Pa of the precursor for 2 s and 100 Pa of each co-reactant for 10 s. optB88-vdW is close kin to rev-vdW-DF2, and RPBE has no dispersion, which can give a molecule a false barrier to landing. The model has only the film's own surface and buries free carbon only where a quantity says so, so it can miss the decomposition that ends a real window. It assumes that by-products never return, so that an uphill cycle can run, that a dose of Si or B limits itself, and that just one layer of a compound film can react in a cycle, and mixes freely. It also assumes that H and a co-reactant's own species don't crowd the precursor's, though in DFT's layers they do. Many windows rest on that, so a note gives rev-vdW-DF2's value with shared crowding where it differs. Each cycle has its own list of steps, whose choice can change a carbon-bearing precursor's growth hundreds of times, and decide whether there is any. A full layer can jam, since a step's products need their whole size in it, which can give a false lack of growth. Growth can be very sensitive to those sizes: making one residue 7% smaller cut one cycle's a hundredfold, and giving fragments that differ only in H their own sizes, in place of one, moved some onsets by over 200 K, in several functionals alike. Growth counts as the film's where it's near its composition, the precursor doesn't go on depositing with its residues, and no one foreign solid stays favoured, with over one atom a nm² of its foreign elements on the face, through all the doses (in unlimited growth, the precursor's) of the last cycle, or of most of the last ones where they swing. One usually is after some dose, so a real film may be impure. Growth doesn't count as self-limited where a longer dose of the precursor, or of a co-reactant with Al or Zn, was found to raise the deposit steeply, to several layers. All four functionals put every checked deposition from a halide, a carbonyl or RuO4 too far uphill, by about half of its enthalpy's mean size, so a lack of growth, or etching, may be false even where they agree. This model missed our pass mark against published processes (70% of each outcome right, and temperatures within 50 K, better than guessing their median and 75% in order). So did an earlier version, whose cases guided its changes. It ran at its own doses, on flat faces, and is fitted to no case, but wasn't built blind to any. Growth counted, self-limited or not, at any temperature that the paper tried, unless one foreign solid stayed favoured. The figures are rev-vdW-DF2's. Its new cases are too few for a pass. Of 6 processes that grew the metal, it grew it in 3, but all of those are just old cases with one more dose. In 6 that grew an oxide or a nitride, it grew no metal, but nothing else either. For 7 precursors, its temperatures of decomposition were a mean 219 K from the published ones (42% of the absolute temperature; +162 K with its sign), or 120 K (23%; +40 K) if their carbon can become graphite, against 85 K for guessing their median. Many of the published ones are only upper bounds, and one is disputed. On the old cases, which are no test of the changes, it grew the metal in 19 of the 24 that did (RPBE in 4, and rev-vdW-DF2 in 2 if every adsorbate crowds every other), and wrongly in 3 of the 11 that didn't. It was off by 78 K (16%; +58 K) in 18 lowest reported temperatures of growth, against 47 K for guessing, and by 267 K (50%; +255 K) in 8 of decomposition, or 126 K (24%; +37 K) with graphite, against 86 K. Temperatures outside 50 to 650 °C count as those ends, and without graphite 9 of the 15 precursors didn't decompose below 650 °C. Most of the processes that grew the metal burn the ligands of Ru, Rh or Ir, and none confirms the model's growth from a chloride, or of a silicide or an aluminide. The model also missed our pass mark on published processes for Co, Cu, Ni, Pt, W and four nitrides, with no silicide or aluminide among them. They were listed beforehand, but the model was then changed after runs on closely related cycles, and a few weren't calculated. In rev-vdW-DF2 it grew the metal in 13 of 15 that did (7 if every adsorbate crowds every other, and 4 in RPBE), though two of those were only a Cu precursor's own decomposition. The count stayed at 13 until more of nitrogen's steps were added, which made it 14, but that came after these results had been seen, so the gain is no test. It grew the metal in just 2 of 12 more that had been set aside as poorer tests. It grew a conducting nitride in 2 of 10 that did, and only from 450 °C. Of 28 that gave an oxide, another nitride or nothing, it wrongly grew the conductor in 11 (4 with that crowding), and nothing in 14. With O₂ or O₃ as the only co-reactant, all 12 processes of Co, Cu, Ni and W really gave oxides, but it gave the metal in 7. It was off by a mean 122 K (23% of the absolute temperature; +89 K with its sign) in 11 lowest reported temperatures of growth, most of all on the nitrides, against 79 K for guessing their median. In 11 temperatures of decomposition, many only bounds and none on Cu or Ni, it was off by 264 K (51%; +264 K), or 135 K (26%; +84 K) with graphite, against 66 K. Those figures count as 650 °C the 2 that didn't grow below that, and the 7 that didn't decompose (1 with graphite)."], "members": [{"member": "RuAl(100)", "note": "No calculated solid limits how fast AlH3 can leave, so that volatility is assumed. AlF or AlF3 or RuF4 (which is assumed to be as volatile as RhF4) leaves as fast as its vapour pressure in the model allows at 375 to 425 °C in rev-vdW-DF2; 150 to 175 and 475 to 650 °C in r²SCAN+rVV10; 150 to 175, 425 and 475 °C in optB88-vdW. That rate is an upper bound, and the pressure can be several powers of ten off, so any etching, onset or end of growth there is unsure. In rev-vdW-DF2 at 400 °C a dose converts or removes nearly all of the main solid in the one layer within reach, so with a deeper reach it might go on. Near or below the simulated amounts of F*, DFT's layers rebuild the face or react, so their saturation is unsure, and a real face may go on reacting.", "rev-vdW-DF2": 0.0, "r²SCAN+rVV10": 0.0, "optB88-vdW": 0.0, "RPBE": 0.0}, {"member": "RuAl(110)", "note": "AlF or AlF3 or RuF4 (which is assumed to be as volatile as RhF4) leaves as fast as its vapour pressure in the model allows at 100 to 125 and 375 to 500 °C in rev-vdW-DF2; 175 to 200, 425 and 475 to 650 °C in r²SCAN+rVV10; 150 to 175 and 400 to 550 °C in optB88-vdW; 150 °C in RPBE. That rate is an upper bound, and the pressure can be several powers of ten off, so any etching, onset or end of growth there is unsure. In rev-vdW-DF2 at 325 to 400 °C a dose converts or removes nearly all of the main solid in the one layer within reach, so with a deeper reach it might go on.", "rev-vdW-DF2": 0.0, "r²SCAN+rVV10": 0.0, "optB88-vdW": 0.0, "RPBE": 0.0}], "agreement": {"margin": 25.0, "all methods but RPBE": {"on_each_member's_sign": {"agree": 0, "disagree": 0, "too_close_to_tell": 2}, "on_each_pair's_order": {"agree": 0, "disagree": 0, "too_close_to_tell": 1}}, "all methods": {"on_each_member's_sign": {"agree": 0, "disagree": 0, "too_close_to_tell": 2}, "on_each_pair's_order": {"agree": 0, "disagree": 0, "too_close_to_tell": 1}}, "r²SCAN+rVV10 against rev-vdW-DF2": {"on_each_member's_sign": {"agree": 0, "disagree": 0, "too_close_to_tell": 2}, "on_each_pair's_order": {"agree": 0, "disagree": 0, "too_close_to_tell": 1}, "mean_difference": 0.0, "mean_absolute_difference_as_percent_of_the_mean_size": null, "mean_absolute_difference_in_changes_between_members_as_percent_of_their_mean_size": null}, "optB88-vdW against rev-vdW-DF2": {"on_each_member's_sign": {"agree": 0, "disagree": 0, "too_close_to_tell": 2}, "on_each_pair's_order": {"agree": 0, "disagree": 0, "too_close_to_tell": 1}, "mean_difference": 0.0, "mean_absolute_difference_as_percent_of_the_mean_size": null, "mean_absolute_difference_in_changes_between_members_as_percent_of_their_mean_size": null}, "RPBE against rev-vdW-DF2": {"on_each_member's_sign": {"agree": 0, "disagree": 0, "too_close_to_tell": 2}, "on_each_pair's_order": {"agree": 0, "disagree": 0, "too_close_to_tell": 1}, "mean_difference": 0.0, "mean_absolute_difference_as_percent_of_the_mean_size": null, "mean_absolute_difference_in_changes_between_members_as_percent_of_their_mean_size": null}}}]}